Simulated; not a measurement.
{"formula": "Sc4Ir3Zn", "space_group": "R-3m", "property": "Bader charges", "method": {"name": "r²SCAN, with Bader's analysis of the density", "program": "our DFT code", "known_error": "In our tests on over 100 crystals, our DFT code's and VASP's mean charges of an element differed by 0.01 e in the median, and by about 0.3 e at most, in perchlorates, where our DFT code's match a calculation with all the electrons."}, "notes": ["Sites are numbered by element in the order of the structure's list, and are given only where an element's atoms differ by 0.05 e or more.", "A Bader charge is not an oxidation state: in a salt it's usually smaller, and in an alloy it also counts how the atoms share the space.", "Our own script averages the atoms' charges, and gives any maximum of the density on a bond between two like atoms of a non-metal or metalloid to those atoms.", "Electrons between the atoms, as in an electride, count as an atom's unless the density has a maximum there.", "The values leave out spin–orbit coupling."], "caution": "The crystal's structure or ground state is in some doubt; see the notes after the results.", "structure": {"cell": {"a": 4.565, "c": 22.512}, "sites": [["Sc", "6c", 0, 0, 0.1231], ["Sc", "6c", 0, 0, 0.3735], ["Ir", "3a", 0, 0, 0], ["Ir", "6c", 0, 0, 0.2489], ["Zn", "3b", 0, 0, 0.5]], "relaxed_in": "r²SCAN", "starting_structure": "a guess, made by putting other elements into another crystal's structure, and relaxing or resizing it with learned potentials"}, "values": {"mean_charges_e": {"Sc": 1.6, "Ir": -1.95, "Zn": -0.53}, "charges_of_unlike_sites_e": {"Ir1": -1.75, "Ir2": -2.05}, "mean_basin_volumes_Å3": {"Sc": 10.0, "Ir": 26.0, "Zn": 17.6}}, "ground_state": {"method": "r²SCAN", "program": "our DFT code", "energy_above_hull_meV_per_atom": 0, "magnetic_order": "none"}, "notes_on_the_results": {"notes": ["The remaining notes are on the crystal's structure and ground state.", "Learned potentials relaxed some other structures of this formula and put them higher, and DFT didn't calculate them, so one may still be lower."]}, "run_times": {"this_property": ["Our DFT code, r²SCAN single point with Bader charges (8 atoms, 864 k-points): 32 s on 4 vCPUs (AMD EPYC)."]}}